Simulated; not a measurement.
{"material": "Im-3m Cs(111) on P-3m1 Bi₄GeTe₇(0001)", "family": "metals on semiconductors and insulators", "design": {"substrate": "Bi4GeTe7", "film": "Cs", "fit": 1}, "method": "Our DFT code. r²SCAN+rVV10 with PAW at 480 eV and a dipole correction, on two stoichiometric slabs that meet at one interface, in vacuum. A metal's slab is about 12 Å thick, and another's about 18 to 22 Å, or less in the densest crystals. The learned potential PET-MAD, with D3, thins the strained film, relaxes each slab's far face, and searches the placings of a few stored endings. It moves a magnetic metal, and some other magnets, only as a whole, and those thin as a usual metal does. For up to three pairs of endings, DFT then relaxes up to 6 Å on each side of the interface, with the rest of the film rigid, and the same atoms of each slab alone. The values are those of the pair with the highest work of separation less the cost of its two cuts, which is the potential's less what the bare slabs gain in DFT. Band edges are the unstrained bulk crystals' in HSE06, plus spin–orbit shifts from r²SCAN in VASP where an element is as heavy as Cu (in a magnet, only with Se, Br, Te or I). They are lined up by the atoms' potentials in each slab's middle, and followed to the interface along any field there. Where a metal's carriers enter r²SCAN's own bands, they are read just behind the relaxed atoms. The crystals were relaxed once beforehand in VASP's r²SCAN+rVV10, and PET-MAD ranked their faces.", "check_against_measurements": {"summary": "The barriers were compared with published measurements on 249 pairs, whatever face was measured and with a pair's two barriers related by its measured gap, and were 0.45 eV off for electrons and 0.53 for holes (root mean square), with the largest misses on wide gaps. Their differences between two substrates under one metal beat predicting none, though for electrons only narrowly without the gaps of over 5 eV, but those between two metals on one substrate didn't: they were 0.44 eV off against 0.38, though 70% of those measured at 0.2 eV or more had the right sign. The works were compared with those of 62 pairs, mostly from liquid drops on ceramics or glass and then raised by 28% (the median by which the solid metals' calculated surface energies exceed their liquids' measured surface tensions), and were 0.76 J/m² too high on average, most of all on nitrides, SiC and diamond, and their differences were worse than predicting none (1.04 against 0.54 J/m²). The dipole is unchecked. Where two metals' barriers were calculated to differ by 0.65 eV or more, the measured difference was typically a third of that, so a ranking of metals is the calculation's, and may not hold in real contacts. The 25 electron barriers that were calculated at 0.6 eV or less, with 1.5 eV or more for holes, were 0.5 eV too low on average. About a fifth of the library was added after this comparison: most of its magnets, ordered alloys and semimetals, every crystal of over 24 atoms, and those with Pr, Nd or a noble gas. Eleven electron barriers with those metals, seven of them Cr's, were then 0.77 eV off, or 0.43 without Cr on BN, which was 2.2 eV too low. Three more were stopped unfinished.", "properties": {"electron barrier": {"bar": "missed, with an error in a change of substrate of 0.63 eV, against a bar of 0.40 and 1.31 for predicting no change", "least_change_taken_as_resolved": "0.65 eV"}, "hole barrier": {"bar": "missed, with an error in a change of substrate of 0.80 eV, against a bar of 0.40 and 1.71 for predicting no change", "least_change_taken_as_resolved": "0.8 eV"}}, "failed": {"a barrier's change between two metals on one substrate": "an error of 0.44 eV, against a bar of 0.40 and 0.38 for predicting no change", "work of separation": "an error in a change of 1.04 J/m², against a bar of 0.45 and 0.54 for predicting no change"}}, "known_limit": "Against measurements of liquid metals on crystals with a gap, this method's works of separation did worse than predicting no change. They are those of ideal, clean faces, and can be many times the measured ones, above all on diamond, SiC and nitrides.", "no_result": "The band edges of bulk Bi₄GeTe₇ couldn't be calculated, so no DFT was run on the interface. The electrons did not reach self-consistency.", "run_times": ["structure search with the learned potential PET-MAD and D3 (55 atoms): 155 s on 16 vCPUs (AMD EPYC).", "r²SCAN+rVV10 potentials and edges of a bulk crystal in our DFT code (12 atoms): 7 s on 16 vCPUs (AMD EPYC).", "HSE06 band edges of a bulk crystal in our DFT code (12 atoms): 29 s on 16 vCPUs (AMD EPYC).", "a step, with no result: 416 s on 16 vCPUs (AMD EPYC)."]}